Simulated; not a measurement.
{"material": "P2₁/c ZrO₂(111) on Pnma SrH₂(001)", "family": "junctions of semiconductors and insulators", "design": {"substrate": "SrH2", "film": "ZrO2", "fit": 1}, "method": "One abrupt interface between two stoichiometric slabs in vacuum, at 0 K, with the film strained to the substrate. Indices are on the axes of each space group's standard setting. Each crystal was relaxed beforehand in r²SCAN+rVV10 in VASP. The learned potential PET-MAD ranked its faces and endings, and with D3 chose the arrangement, and but for magnetic metals and some other magnets set the film's thinning and inner displacements and each slab's far face, which DFT holds as they are. r²SCAN+rVV10 in our DFT code (PAW, 480 eV, dipole correction) relaxed up to 6 Å on each side of the interface, and the same atoms of each slab alone, for up to three pairs of endings. The values are those of the pair with the highest work of separation less the cost of its two cuts, which is the potential's less what the bare slabs gain in DFT. Band edges are those of the unstrained bulk crystals in HSE06, plus any spin–orbit shift from r²SCAN in VASP, lined up by the atoms' potentials in each slab's middle, and followed to the interface along any field there.", "check_against_measurements": {"summary": "The valence offsets were compared with published measurements on 103 pairs, whatever face was measured, and the conduction offsets on 40, many of them derived from measured gaps. They were 0.91 and 0.93 eV off (root mean square). Half of the valence offsets were within 0.38 eV, but 19 missed by over 1 eV, and the worst by 3.9 eV. Sorted afterwards, those with a face that is said to be made neutral by a partly filled plane, or with a warning of a field, did no better than predicting no change, and those with a gap of over 6 eV were about 1.2 eV off. The work and the dipole are unchecked. About a fifth of the library was added after this comparison: most of its magnets, ordered alloys and semimetals, every crystal of over 24 atoms, and those with Pr, Nd or a noble gas.", "properties": {"valence offset": {"bar": "missed, with a mean error in a change of 0.92 eV, against a bar of 0.35 and 1.76 for predicting no change", "least_change_taken_as_resolved": "0.95 eV"}, "conduction offset": {"bar": "missed, with a mean error in a change of 0.70 eV, against a bar of 0.35 and 1.42 for predicting no change", "least_change_taken_as_resolved": "0.95 eV"}}}, "warnings": ["Nothing tests how far the two crystals would react in time, or whether this interface could be grown. Other faces, endings or oxygen contents can give very different values."], "caution": "Some of these results are doubtful; see the notes after them.", "substrate": {"formula": "SrH2", "space_group": "Pnma", "lattice_lengths_A": [6.319, 3.831, 7.287], "face": "(001)", "cells_in_the_ending": 1, "outer_planes_before_relaxing": "H, Sr at 0.5 Å, H at 0.8 Å, H at 1.8 Å", "on_the_relaxed_bare_face": "each element's outermost atom lies at a depth of 0.0 Å for H and 0.4 Å for Sr", "hse06_gap_eV": 4.21, "r2scan_rvv10_gap_without_spin_orbit_coupling_eV": 3.66, "spin_orbit_coupling_included": true, "bare_ionisation_energy_eV": 5.0, "bare_electron_affinity_eV": 0.79}, "film": {"formula": "ZrO2", "space_group": "P2_1/c", "lattice_lengths_A": [5.141, 5.22, 5.318], "face": "(111)", "cells_in_the_ending": 1, "outer_planes_before_relaxing": "O₂, O₂ at 0.6 Å, Zr₃ at 1.1 Å, Zr at 1.4 Å", "on_the_relaxed_bare_face": "each element's outermost atom lies at a depth of 0.0 Å for O and 1.0 Å for Zr", "note": "The lattice lengths are the unstrained crystal's, and the bare levels the strained film's.", "hse06_gap_eV": 5.2, "r2scan_rvv10_gap_without_spin_orbit_coupling_eV": 4.13, "spin_orbit_coupling_included": true, "bare_ionisation_energy_eV": 7.97, "bare_electron_affinity_eV": 2.77}, "fit": "1 cell of ZrO₂(111) on 2 of SrH₂(001), with [01-1] along [1-10], in 48.4 Å² and 144 atoms; the film is strained by +1.7% and −4.0% in the plane and +0.9% along its normal", "values": {"valence_offset_eV": -0.8, "conduction_offset_eV": 0.19, "work_of_separation_J_per_m2": 1.27, "shortest_distance_across_A": 2.05, "interface_dipole_eV": 2.18, "alignment": "straddling (type I), with the lower conduction edge in SrH₂ and the higher valence edge in SrH₂"}, "standard_errors": {}, "definitions": {"valence_offset_eV": "The film's valence edge less the substrate's.", "conduction_offset_eV": "The film's conduction edge less the substrate's.", "work_of_separation_J_per_m2": "The energy to part the interface into two relaxed slabs, with the film still strained.", "shortest_distance_across_A": "The shortest distance between an atom of the substrate and one of the film.", "interface_dipole_eV": "How far joining raises the film's levels against the substrate's, from where a common vacuum level puts them."}, "search": ["the learned potential PET-MAD, with D3's dispersion, relaxed 32 placings, and has a work of separation of 1.28 J/m² for this one", "SrH₂ ends, before relaxing and in one cell of its face, in H, Sr at 0.5 Å, H at 0.8 Å, H at 1.8 Å", "ZrO₂ ends, before relaxing and in one cell of its face, in O₂, O₂ at 0.6 Å, Zr₃ at 1.1 Å, Zr at 1.4 Å"], "other_endings": [], "bonding": "shortest distance across 2.05 Å (Zr–H, the film's atom first); contacts within 1.17 times their covalent radii and 0.7 Å of both atoms' shortest: Zr–H 8.3 per nm² at 2.05–2.25 Å, O–Sr 10.3 per nm² at 2.30–2.99 Å", "structure": {"cell_A": [[3.831, 6.319, 0.0], [-3.831, 6.319, 0.0], [0.0, 0.0, 50.4]], "symbols": "H Sr H H Sr H H Sr H H Sr H H Sr H H Sr H H Sr H H Sr H H Sr H H Sr H H Sr H H Sr H H Sr H H Sr H H Sr H H Sr H H Sr H H Sr H H Sr H H Sr H O O O O Zr Zr Zr Zr O O O O O O O O Zr Zr Zr Zr O O O O O O O O Zr Zr Zr Zr O O O O O O O O Zr Zr Zr Zr O O O O O O O O Zr Zr Zr Zr O O O O O O O O Zr Zr Zr Zr O O O O O O O O Zr Zr Zr Zr O O O O", "substrate_atoms": 60, "positions_from_the_learned_potential_A": [[-2.87, 6.11, 6.73], [2.88, 4.75, 7.12], [-0.96, 8.66, 7.18], [0.96, 4.01, 8.36], [0.96, 1.61, 8.51], [2.87, 6.15, 9.14], [-0.96, 9.32, 10.14], [0.96, 4.8, 10.62], [-2.87, 7.24, 10.89], [2.87, 5.4, 11.91], [-0.96, 7.83, 12.22], [0.96, 3.33, 12.69], [-2.87, 6.49, 13.74], [-0.96, 10.99, 14.22], [-0.96, 8.56, 14.52], [0.96, 4.08, 15.56], [0.96, 1.65, 15.86], [2.87, 6.15, 16.34], [-0.96, 9.31, 17.38], [0.96, 4.81, 17.86], [-2.87, 7.24, 18.16], [2.86, 5.45, 19.16], [-0.97, 7.79, 19.41], [1.09, 3.25, 19.81], [-2.96, 6.28, 20.92], [2.71, 4.71, 21.5], [-1.06, 8.69, 21.55], [0.91, 3.98, 23.09], [0.88, 1.57, 22.74], [2.73, 6.7, 23.48], [0.97, 6.11, 6.73], [-0.96, 4.75, 7.12], [-0.96, 2.34, 7.18], [0.96, 10.33, 8.36], [0.96, 7.93, 8.51], [-0.96, 6.15, 9.14], [-0.96, 3.0, 10.14], [-2.87, 4.8, 10.62], [0.96, 7.24, 10.89], [-0.96, 5.4, 11.91], [2.87, 7.83, 12.22], [0.96, 9.65, 12.69], [0.96, 6.49, 13.74], [-0.96, 4.67, 14.22], [-0.96, 2.24, 14.52], [0.96, 10.4, 15.56], [0.96, 7.97, 15.86], [-0.96, 6.15, 16.34], [-0.96, 2.99, 17.38], [-2.87, 4.81, 17.86], [0.96, 7.24, 18.16], [-0.97, 5.32, 19.26], [-0.93, 1.59, 19.39], [0.85, 9.59, 20.15], [0.91, 6.42, 20.96], [-1.03, 4.9, 22.05], [-0.89, 2.52, 21.49], [0.05, 10.12, 23.59], [1.02, 8.23, 22.62], [-0.71, 7.06, 23.24], [-0.68, 3.54, 43.67], [-1.7, 6.38, 43.42], [2.83, 6.88, 43.35], [0.12, 9.65, 43.19], [1.93, 8.64, 42.7], [0.34, 11.94, 42.65], [-0.24, 5.07, 42.45], [-1.38, 8.34, 42.38], [0.33, 7.15, 42.02], [1.34, 3.75, 41.94], [-1.88, 4.33, 41.53], [-2.77, 7.21, 41.32], [3.19, 5.41, 40.87], [2.28, 8.24, 40.65], [-0.75, 8.85, 40.43], [0.13, 5.28, 40.24], [1.93, 4.19, 39.87], [0.52, 7.35, 39.79], [0.03, 0.68, 39.59], [-1.42, 3.88, 39.51], [0.4, 2.75, 39.15], [-2.57, 5.48, 38.93], [2.06, 6.16, 38.75], [1.26, 8.93, 38.43], [-0.63, 7.29, 38.09], [-1.46, 10.08, 37.77], [-0.64, 4.46, 37.57], [0.22, 0.86, 37.38], [-1.81, 6.04, 36.97], [0.59, 2.93, 36.92], [0.11, 8.86, 36.74], [2.51, 5.75, 36.68], [0.48, 10.94, 36.28], [1.34, 7.34, 36.09], [-1.67, 8.03, 35.88], [1.33, 4.51, 35.57], [-0.56, 2.84, 35.22], [-1.38, 5.63, 34.91], [3.27, 6.33, 34.7], [0.3, 9.05, 34.51], [2.1, 7.91, 34.11], [0.67, 11.12, 34.05], [0.19, 4.41, 33.88], [-1.25, 7.62, 33.82], [0.56, 6.49, 33.42], [1.42, 2.89, 33.23], [-1.6, 3.58, 33.02], [-2.42, 6.38, 32.71], [-0.48, 11.03, 32.36], [2.53, 7.5, 32.05], [-0.48, 8.2, 31.84], [0.38, 4.6, 31.65], [-1.65, 9.78, 31.25], [0.75, 6.67, 31.19], [-3.56, 6.28, 31.01], [-1.17, 3.17, 30.96], [0.64, 2.04, 30.55], [-2.34, 4.76, 30.36], [2.31, 5.45, 30.15], [1.49, 8.25, 29.84], [-0.4, 6.59, 29.5], [-1.2, 9.37, 29.19], [-0.39, 3.76, 29.0], [-3.38, 6.46, 28.76], [-1.56, 5.33, 28.41], [0.82, 2.22, 28.33], [0.36, 8.15, 28.15], [2.76, 5.02, 28.11], [0.71, 10.2, 27.66], [1.59, 6.63, 27.49], [-1.41, 7.31, 27.31], [1.53, 3.81, 27.05], [-0.37, 2.14, 26.67], [-1.16, 4.89, 26.33], [-0.36, 11.86, 26.03], [0.54, 8.35, 25.76], [2.34, 7.18, 25.55], [0.96, 10.43, 25.41], [0.49, 3.72, 25.3], [-1.01, 6.82, 25.27], [0.79, 5.81, 24.89], [-2.14, 8.5, 24.82], [-1.23, 2.89, 24.34], [-2.23, 5.63, 24.09]], "relaxed_positions_A": [[-2.87, 6.11, 6.73], [2.88, 4.75, 7.12], [-0.96, 8.66, 7.18], [0.96, 4.01, 8.36], [0.96, 1.61, 8.51], [2.87, 6.15, 9.14], [-0.96, 9.32, 10.14], [0.96, 4.8, 10.62], [-2.87, 7.24, 10.89], [2.87, 5.4, 11.91], [-0.96, 7.83, 12.22], [0.96, 3.33, 12.69], [-2.87, 6.49, 13.74], [-0.96, 10.99, 14.22], [-0.96, 8.56, 14.52], [0.96, 4.08, 15.56], [0.96, 1.65, 15.86], [2.87, 6.15, 16.34], [-0.96, 9.31, 17.38], [0.96, 4.81, 17.86], [-2.87, 7.24, 18.16], [2.86, 5.42, 19.19], [-0.97, 7.81, 19.42], [1.07, 3.27, 19.86], [-2.96, 6.32, 20.88], [2.72, 4.72, 21.57], [-1.04, 8.69, 21.56], [0.88, 3.97, 23.11], [0.88, 1.57, 22.72], [2.74, 6.67, 23.47], [0.97, 6.11, 6.73], [-0.96, 4.75, 7.12], [-0.96, 2.34, 7.18], [0.96, 10.33, 8.36], [0.96, 7.93, 8.51], [-0.96, 6.15, 9.14], [-0.96, 3.0, 10.14], [-2.87, 4.8, 10.62], [0.96, 7.24, 10.89], [-0.96, 5.4, 11.91], [2.87, 7.83, 12.22], [0.96, 9.65, 12.69], [0.96, 6.49, 13.74], [-0.96, 4.67, 14.22], [-0.96, 2.24, 14.52], [0.96, 10.4, 15.56], [0.96, 7.97, 15.86], [-0.96, 6.15, 16.34], [-0.96, 2.99, 17.38], [-2.87, 4.81, 17.86], [0.96, 7.24, 18.16], [-0.97, 5.32, 19.29], [-0.93, 1.57, 19.4], [0.87, 9.64, 20.22], [0.93, 6.45, 20.94], [-1.02, 4.92, 21.93], [-0.87, 2.53, 21.5], [-0.05, 10.06, 23.63], [1.02, 8.24, 22.62], [-0.69, 7.04, 23.25], [-0.68, 3.53, 43.67], [-1.69, 6.36, 43.41], [2.84, 6.87, 43.35], [0.13, 9.63, 43.18], [1.93, 8.63, 42.7], [0.35, 11.93, 42.65], [-0.23, 5.06, 42.45], [-1.38, 8.32, 42.37], [0.34, 7.14, 42.02], [1.35, 3.73, 41.94], [-1.87, 4.32, 41.53], [-2.76, 7.2, 41.32], [3.2, 5.39, 40.87], [2.29, 8.22, 40.64], [-0.74, 8.84, 40.43], [0.14, 5.27, 40.24], [1.94, 4.17, 39.87], [0.53, 7.34, 39.78], [0.04, 0.66, 39.58], [-1.41, 3.86, 39.51], [0.41, 2.74, 39.15], [-2.56, 5.46, 38.92], [2.07, 6.15, 38.74], [1.27, 8.92, 38.43], [-0.63, 7.27, 38.08], [-1.45, 10.07, 37.77], [-0.63, 4.44, 37.56], [0.23, 0.84, 37.37], [-1.8, 6.03, 36.97], [0.6, 2.91, 36.91], [0.12, 8.85, 36.74], [2.51, 5.73, 36.68], [0.49, 10.92, 36.28], [1.35, 7.32, 36.09], [-1.67, 8.01, 35.88], [1.34, 4.49, 35.57], [-0.55, 2.82, 35.22], [-1.37, 5.62, 34.91], [3.28, 6.31, 34.7], [0.31, 9.03, 34.51], [2.11, 7.9, 34.11], [0.68, 11.1, 34.05], [0.2, 4.4, 33.87], [-1.24, 7.6, 33.82], [0.57, 6.47, 33.41], [1.42, 2.87, 33.23], [-1.59, 3.57, 33.02], [-2.41, 6.36, 32.7], [-0.47, 11.01, 32.36], [2.54, 7.49, 32.04], [-0.47, 8.18, 31.84], [0.38, 4.58, 31.64], [-1.64, 9.77, 31.24], [0.75, 6.65, 31.19], [-3.55, 6.27, 31.01], [-1.16, 3.15, 30.95], [0.65, 2.02, 30.55], [-2.33, 4.74, 30.36], [2.32, 5.44, 30.15], [1.5, 8.23, 29.84], [-0.41, 6.58, 29.52], [-1.19, 9.35, 29.19], [-0.36, 3.76, 29.01], [-3.38, 6.44, 28.77], [-1.55, 5.31, 28.41], [0.82, 2.2, 28.33], [0.36, 8.13, 28.14], [2.76, 5.0, 28.1], [0.73, 10.19, 27.67], [1.57, 6.59, 27.5], [-1.41, 7.28, 27.32], [1.56, 3.77, 27.02], [-0.42, 2.13, 26.73], [-1.15, 4.86, 26.34], [-0.33, 11.86, 26.04], [0.52, 8.32, 25.78], [2.34, 7.16, 25.54], [0.95, 10.4, 25.41], [0.47, 3.7, 25.31], [-1.03, 6.78, 25.26], [0.81, 5.79, 24.92], [-2.23, 8.4, 24.85], [-1.26, 2.84, 24.38], [-2.2, 5.56, 24.07]], "largest_force_eV_per_A": 0.021}, "notes_on_the_results": {"warnings": ["The joined cell has rearranged, moving an atom of H in SrH₂ by 1.3 Å, and another search could end elsewhere."]}, "run_times": ["structure search with the learned potential PET-MAD and D3 (144 atoms): 289 s on 16 vCPUs (AMD EPYC).", "r²SCAN+rVV10 potentials and edges of a bulk crystal in our DFT code, 2 runs (12 atoms): 6 s each on 16 vCPUs (AMD EPYC, Intel Xeon).", "HSE06 band edges of a bulk crystal in our DFT code, 2 runs (12 atoms): 5 to 7 s each on 16 vCPUs (AMD EPYC).", "r²SCAN+rVV10 relaxation of a slab in our DFT code, 3 runs (60 to 144 atoms): 97 to 709 s each on 16 vCPUs (Intel Xeon).", "r²SCAN+rVV10 single point of a slab in our DFT code, 3 runs (60 to 144 atoms): 26 to 284 s each on 16 vCPUs (AMD EPYC, Intel Xeon)."]}